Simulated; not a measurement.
{"formula": "Fr2ThI6", "space_group": "Fm-3m", "property": "band gap", "method": {"name": "HSE06, without phonons or spin–orbit coupling, but for the values that name the coupling", "program": "dft", "known_error": "In our tests on 150 semiconductors to which it gave 1 to 4 eV, HSE06 missed the measured gap by 0.3 eV on average, and was up to about 1 eV too narrow in ionic ones."}, "notes": ["The change that spin–orbit coupling makes to the gap is from HSE06 made self-consistent with it.", "In our tests on 16 gaps under 4 eV, HSE06 with the coupling was 0.2 eV narrower than measured on average, and it can be 1 eV narrower in an ionic crystal.", "The remaining notes are on the crystal's structure and ground state.", "Nearly all the compounds of Fr from which the hull is built are copies of like elements' compounds, so a missing competing phase is likelier than usual."], "structure": {"cell": {"a": 11.993}, "sites": [["Fr", "8c", 0.25, 0.25, 0.25], ["Th", "4a", 0, 0, 0], ["I", "24e", 0.2552, 0, 0]], "relaxed_in": "r²SCAN+rVV10", "starting_structure": "a guess, made by putting other elements into another crystal's structure, with its cell estimated from like compounds, by learned potentials and a fit to DFT's volumes"}, "values": {"band_gap_eV": 3.87, "gap_type": "direct", "valence_top_at": "Γ", "conduction_bottom_at": "Γ", "least_direct_gap_eV": 3.87, "band_gap_with_spin_orbit_eV": 3.6, "least_direct_gap_with_spin_orbit_eV": 3.6}, "ground_state": {"method": "r²SCAN+rVV10", "program": "dft", "energy_above_hull_meV_per_atom": 0, "band_gap_eV": 3.44, "band_gap_with_spin_orbit_eV": 3.19, "magnetic_order": "none"}, "run_times": {"this_property": ["HSE06 single point with band energies (9 atoms, 16 k-points, bands at 4 k-points): 33 s on 32 vCPUs (Intel Xeon).", "HSE06 single point (9 atoms, 2×2×2 k-mesh): 6 s on 16 vCPUs (AMD EPYC).", "HSE06+SOC single point (9 atoms, 2×2×2 k-mesh): 3.6 min on 32 vCPUs (Intel Xeon).", "Together these used 2.2 vCPU-hours."]}}